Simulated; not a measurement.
{"property": "energy of a planar fault", "host": "ZnSe", "host_structure": "zinc-blende", "fault": "antiphase boundary on (1 1 0)", "condition": "2×10²⁰ free holes per cm³", "series": ["The antiphase boundary on (1 1 0) in zinc-blende ZnSe, by free carriers"], "definition": "The energy is the excess over the perfect crystal, for each unit of the fault's area. The two elements change places across the boundary, so that as built like atoms bond, as many of each. As it relaxed, its two sides moved 0.7 Å sideways from the ideal structure's. The carriers have a uniform background of opposite charge in place of dopants, in the neutral crystal's lattice. The smearing weakens their binding, and a deep level can draw only on the carriers of this short cell.", "method": "r²SCAN, with plane waves and PAW, in a periodic cell of 60 atoms with no vacuum, and two boundaries in its 60 Å. Its structure was searched for in the unstrained neutral crystal. The learned potential PET-MAD relaxed 4 shaken starts, and 4 in cells doubled in the plane. r²SCAN relaxed the ideal structure, the potential's lowest and a shake of the best, with the atoms and the cell's third vector free. No atom was added or removed. The best was then shaken and relaxed again with the free carriers, so a quite different form that this favours would be missed. The plane waves faded out smoothly about a cutoff of 450 eV, with Gaussian smearing of 0.1 eV, and energies are taken to zero width. It was relaxed on 13×9×1 k-points, and its energy is on 25×18×2. The DFT code's search for lower electronic states ran on each final structure, on the coarser mesh, and included magnetic ones. HSE06, PBEsol and LDA repeated it as single points on r²SCAN's structures, at 300, 300 and 300 eV. The structures were scaled by 0.994 for PBEsol and 0.983 for LDA, which brings the pure host to that functional's own volume. HSE06 took the coarser mesh, and its energies add r²SCAN's change from that to the finer one. There is no spin–orbit coupling, and no vibration or temperature. Neighbours are listed out to 2.99 Å, or to 1.22 times the nearest one's distance if that is more.", "known_errors": "Boundaries of this sort haven't been checked against measurements. Cells half as long again moved 14 faults' energies by 1.2 mJ/m² (0.5%) on average, and at most by 9 (2.5%). A search with about three times the starts changed none of 19 boundaries drawn at random. The effect of strain or of carriers hasn't been checked against measurements.", "doubts": ["Some of these results are doubtful; see the notes after them."], "fault_energy_mJ_per_m2": {"r2SCAN": 1873, "HSE06": 1903, "PBEsol": 1697, "LDA": 1760}, "agreement": "The methods agree on the sign. They span 206, or 11% of their mean size.", "at_the_fault_r2SCAN": {"energy_for_each_cell_of_the_plane_meV": 2654.9, "area_of_that_cell_ang2": 22.71, "on_the_coarser_mesh_mJ_per_m2": 1873, "expansion_along_the_normal_ang": 0.141, "nearest_inequivalent_atoms": [{"element": "Zn", "height_ang": -5.13, "neighbours_ang": "1 Se at 2.436, 1 Se at 2.444, 2 Se at 2.452", "bader_charge_e": 0.83}, {"element": "Se", "height_ang": -5.04, "neighbours_ang": "2 Zn at 2.452, 1 Zn at 2.460, 1 Zn at 2.474", "bader_charge_e": -0.83}, {"element": "Se", "height_ang": -3.12, "neighbours_ang": "2 Zn at 2.435, 1 Zn at 2.444, 1 Zn at 2.477", "bader_charge_e": -0.83}, {"element": "Zn", "height_ang": -3.07, "neighbours_ang": "2 Se at 2.435, 1 Se at 2.460, 1 Se at 2.549", "bader_charge_e": 0.83}, {"element": "Se", "height_ang": -1.09, "neighbours_ang": "1 Se at 2.412, 1 Zn at 2.549, 2 Zn at 2.562", "bader_charge_e": -0.44}, {"element": "Zn", "height_ang": -0.9, "neighbours_ang": "1 Zn at 2.331, 1 Se at 2.477, 2 Se at 2.562", "bader_charge_e": 0.47}]}, "perfect_crystal_r2SCAN": {"space_group": "F-43m (216)", "unstrained_cell_to_which_the_indices_refer": {"a_ang": 5.667, "b_ang": 5.667, "c_ang": 5.667, "alpha": 90.0, "beta": 90.0, "gamma": 90.0}, "bulk_modulus_at_fixed_shape_and_sites_GPa": 65, "unstrained_gap_eV": 1.88, "atoms": [{"element": "Zn", "neighbours_ang": "4 Se at 2.454", "bader_charge_e": 0.84}, {"element": "Se", "neighbours_ang": "4 Zn at 2.454", "bader_charge_e": -0.83}]}, "structure_r2SCAN": {"space_group": "Pmma (51)", "cell_ang": [[4.007, 0.0, 0.0], [0.0, 5.667, 0.0], [0.0, 0.0, 60.385]], "atoms_ang": ["Zn 2.002 3.180 0.856", "Se -0.001 4.596 0.864", "Zn -0.001 0.346 2.866", "Se 2.002 1.761 2.859", "Zn 2.002 3.182 4.848", "Se -0.001 4.597 4.881", "Zn -0.001 0.347 6.883", "Se 2.002 1.761 6.853", "Zn 2.002 3.187 8.829", "Se -0.001 4.599 8.913", "Zn -0.001 0.402 10.886", "Se 2.002 1.784 10.830", "Zn 2.002 2.870 13.056", "Se -0.001 4.454 12.859", "Se -0.001 -0.200 15.049", "Zn 2.002 1.384 14.852", "Se 2.002 2.470 17.078", "Zn -0.001 3.853 17.022", "Se -0.001 -0.344 18.995", "Zn 2.002 1.068 19.079", "Se 2.002 2.494 21.054", "Zn -0.001 3.908 21.025", "Se -0.001 -0.343 23.027", "Zn 2.002 1.073 23.060", "Se 2.002 2.494 25.048", "Zn -0.001 3.909 25.041", "Se -0.001 -0.341 27.044", "Zn 2.002 1.074 27.052", "Se 2.002 2.494 29.050", "Zn -0.001 3.909 29.050", "Se -0.001 -0.341 31.057", "Zn 2.002 1.074 31.048", "Se 2.002 2.494 33.052", "Zn -0.001 3.909 33.059", "Se -0.001 -0.343 35.073", "Zn 2.002 1.073 35.041", "Se 2.002 2.494 37.046", "Zn -0.001 3.908 37.076", "Se -0.001 -0.344 39.105", "Zn 2.002 1.068 39.021", "Se 2.002 2.470 41.023", "Zn -0.001 3.853 41.078", "Se -0.001 -0.200 43.052", "Zn 2.002 1.384 43.249", "Zn 2.002 2.870 45.045", "Se -0.001 4.454 45.241", "Zn -0.001 0.402 47.215", "Se 2.002 1.784 47.270", "Zn 2.002 3.187 49.272", "Se -0.001 4.599 49.188", "Zn -0.001 0.347 51.217", "Se 2.002 1.761 51.247", "Zn 2.002 3.182 53.252", "Se -0.001 4.597 53.220", "Zn -0.001 0.346 55.234", "Se 2.002 1.761 55.241", "Zn 2.002 3.180 57.245", "Se -0.001 4.596 57.237", "Zn -0.001 0.346 59.243", "Se 2.002 1.761 59.243"]}, "notes_on_the_results": {"doubts": ["In HSE06 the DFT code warned of excitonic_instability. That is a numerical caution on a cell with little or no gap, and not a finding.", "This boundary is only metastable. "]}, "run_times": ["r²SCAN relaxation of the perfect crystal, in the DFT code (2 atoms): 9 s on 8 vCPUs (AMD EPYC).", "a search of a boundary's structures on the learned potential PET-MAD (60 atoms): 50 s on 16 vCPUs (AMD EPYC).", "r²SCAN relaxation of a fault, with single points of it and of the perfect crystal, in the DFT code (60 atoms): 1,029 s on 16 vCPUs (AMD EPYC).", "r²SCAN relaxation of a fault under its strain or carriers, with single points of it and of the perfect crystal, in the DFT code, in which at least one calculation stopped for want of memory (60 atoms): 6,485 s on 16 vCPUs (Intel Xeon).", "HSE06 single points on r²SCAN's structures, in the DFT code (60 atoms): 2,221 s on 32 vCPUs (Intel Xeon).", "PBEsol search for the perfect crystal's volume, in the DFT code (2 atoms): 4 s on 8 vCPUs (AMD EPYC).", "PBEsol single points on r²SCAN's structures, in the DFT code (60 atoms): 326 s on 32 vCPUs (AMD EPYC).", "LDA search for the perfect crystal's volume, in the DFT code (2 atoms): 4 s on 8 vCPUs (AMD EPYC).", "LDA single points on r²SCAN's structures, in the DFT code (60 atoms): 789 s on 32 vCPUs (Intel Xeon)."]}